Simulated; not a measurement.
{"series": "Adsorption of HfCl4 on bixbyite In₂O₃(111), beyond DFT", "what_changes": "how the surface is ended", "about": "These values are gathered from the members' own records, and the series may have further members that aren't given here. A pair of members is compared in the methods that have both. The methods disagree on it if two put it in opposite orders, each by more than any stated margin, and it's otherwise too close to tell if one is within that margin. Signs are counted likewise. A percentage is null where the mean size is within the margin. Agreement between methods doesn't show that they're right.", "quantities": [{"quantity": "adsorption energy, in eV", "methods_and_checks": ["Plane-wave PAW DFT, with one adsorbate in a periodic slab's cell. A learned potential proposed the poses, r²SCAN+rVV10 relaxed the best, and the other functionals took its lowest structure, which they relaxed again on metals and left as it was elsewhere, so another form may be lower in them. Each value is for the lowest structure found in which the adsorbate stays whole, counted from the clean slab and the free adsorbate, and is negative for binding. A member that reacted in every start, or in effect in its lowest structure, is missing. Reactions weren't searched for and no barrier was calculated, so a member with no remark on a lower product may be only metastable too. Members can also differ in their cell, as each one's coverage shows, and unlike surfaces in their slab's thickness and in how fully they're ended. The methods beyond DFT are single points on r²SCAN+rVV10's structures. The RPA takes the whole slab and PBEsol's orbitals, and rSE adds renormalised single excitations. A CCSD(T)-corrected value is RPA+rSE's on the slab, or failing that r²SCAN+rVV10's, plus CCSD(T)'s difference from it on a capped cluster."], "members": [{"member": "bare bixbyite In₂O₃(111)", "note": "0.6 per nm²; Hf bonded to the surface's O at 1.96 Å, with 1 Hf–Cl bond much stretched; the search also met a lower product of a reaction, at -3.62 eV in r²SCAN+rVV10; in r²SCAN+rVV10 its class is unchecked against measurements; its own record has a doubt; in RPA+rSE its class is unchecked against measurements", "RPA+rSE": -2.67, "RPA": -2.58, "r²SCAN+rVV10": -2.86, "rev-vdW-DF2": -2.38, "RPBE-D3": -2.26, "HSE06-D3": -3.06, "ωB97M-V": -3.02}, {"member": "fluorinated bixbyite In₂O₃(111), with 3.4 bridging F per nm²", "note": "0.6 per nm²; Hf bonded to the surface's F at 1.99 Å, with 1 In–O and 1 In–F bonds of the slab opened; in r²SCAN+rVV10 its class is unchecked against measurements; in RPA+rSE its class is unchecked against measurements", "RPA+rSE": -2.72, "RPA": -2.49, "r²SCAN+rVV10": -2.79, "rev-vdW-DF2": -2.15, "RPBE-D3": -1.79, "HSE06-D3": -2.93, "ωB97M-V": -2.92}, {"member": "hydroxylated bixbyite In₂O₃(111), with 3.4 bridging OH per nm²", "note": "0.6 per nm²; Hf bonded to the surface's O at 2.02 Å, hydrogen-bonded, with 2 In–O bonds of the slab opened; the search also met a lower product of a reaction, at -3.58 eV in r²SCAN+rVV10; in r²SCAN+rVV10 its class is unchecked against measurements; in RPA+rSE its class is unchecked against measurements", "RPA+rSE": -2.99, "RPA": -2.81, "r²SCAN+rVV10": -3.09, "rev-vdW-DF2": -2.41, "RPBE-D3": -2.12, "HSE06-D3": -3.31, "ωB97M-V": -3.3}], "agreement": {"margin": 0.05, "all methods": {"on_each_member's_sign": {"agree": 3, "disagree": 0}, "on_each_pair's_order": {"agree": 1, "disagree": 1, "too_close_to_tell": 1}}, "RPA against RPA+rSE": {"on_each_member's_sign": {"agree": 3, "disagree": 0}, "on_each_pair's_order": {"agree": 2, "disagree": 0, "too_close_to_tell": 1}, "mean_difference": 0.167, "mean_absolute_difference_as_percent_of_the_mean_size": 6.0, "mean_absolute_difference_in_changes_between_members_as_percent_of_their_mean_size": 43.8}, "r²SCAN+rVV10 against RPA+rSE": {"on_each_member's_sign": {"agree": 3, "disagree": 0}, "on_each_pair's_order": {"agree": 2, "disagree": 0, "too_close_to_tell": 1}, "mean_difference": -0.12, "mean_absolute_difference_as_percent_of_the_mean_size": 4.3, "mean_absolute_difference_in_changes_between_members_as_percent_of_their_mean_size": 37.5}, "rev-vdW-DF2 against RPA+rSE": {"on_each_member's_sign": {"agree": 3, "disagree": 0}, "on_each_pair's_order": {"agree": 1, "disagree": 0, "too_close_to_tell": 2}, "mean_difference": 0.48, "mean_absolute_difference_as_percent_of_the_mean_size": 17.2, "mean_absolute_difference_in_changes_between_members_as_percent_of_their_mean_size": 90.6}, "RPBE-D3 against RPA+rSE": {"on_each_member's_sign": {"agree": 3, "disagree": 0}, "on_each_pair's_order": {"agree": 1, "disagree": 1, "too_close_to_tell": 1}, "mean_difference": 0.737, "mean_absolute_difference_as_percent_of_the_mean_size": 26.4, "mean_absolute_difference_in_changes_between_members_as_percent_of_their_mean_size": 162.5}, "HSE06-D3 against RPA+rSE": {"on_each_member's_sign": {"agree": 3, "disagree": 0}, "on_each_pair's_order": {"agree": 2, "disagree": 0, "too_close_to_tell": 1}, "mean_difference": -0.307, "mean_absolute_difference_as_percent_of_the_mean_size": 11.0, "mean_absolute_difference_in_changes_between_members_as_percent_of_their_mean_size": 56.2}, "ωB97M-V against RPA+rSE": {"on_each_member's_sign": {"agree": 3, "disagree": 0}, "on_each_pair's_order": {"agree": 2, "disagree": 0, "too_close_to_tell": 1}, "mean_difference": -0.287, "mean_absolute_difference_as_percent_of_the_mean_size": 10.3, "mean_absolute_difference_in_changes_between_members_as_percent_of_their_mean_size": 46.9}}}]}